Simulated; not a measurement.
{"series": "Paramagnetic pairs with La on a site of Hf in Hf₀.₅Zr₀.₅O₂ in hafnia's polar orthorhombic form, with Hf and Zr in alternate (001) planes, at the charge -1", "what_changes": "its partner (a small v is a vacancy)", "about": "These values are gathered from the members' own records, and the series may have further members that aren't given here. A pair of members is compared in the methods that have both. The methods disagree on it if two put it in opposite orders, each by more than any stated margin, and it's otherwise too close to tell if one is within that margin. Signs are counted likewise. A percentage is null where the mean size is within the margin. Agreement between methods doesn't show that they're right.", "quantities": [{"quantity": "the principal hyperfine coupling of ¹⁷⁷Hf, for the shell and along the axis where it's largest in HSE06, in MHz", "methods_and_checks": ["These are calculated by DFT in VASP, in HSE06, a dielectric-dependent PBE0, r²SCAN and PBEsol, all at HSE06's static structure, with no spin–orbit coupling. Even in the hybrids, a small isotropic part can be off by tens of per cent or more for that reason, as each record's tests on radicals show. Each cell has one k-point. For the same spin density a coupling goes as 1/S. Against measured couplings, HSE06's median error in size was 7% for nuclei other than transition-metal guests' own, which passed our check, and 39% for those, which missed it: d³ and d⁵ ions were too small, and the d⁷ and d⁸ ions of Co, Ni and Cu too large."], "members": [{"member": "Al_Hf, S = 1/2", "note": "a small coupling of Zr is rough; never the lowest charge", "HSE06": -11.3, "DD-PBE0": -11.2, "r²SCAN": -13.0, "PBEsol": -11.8}, {"member": "Al_Zr, S = 1/2", "note": "a small coupling of Zr is rough; never the lowest charge", "HSE06": -24.6, "DD-PBE0": -23.0, "r²SCAN": -21.7, "PBEsol": -17.0}, {"member": "F_O, S = 1/2", "note": "on site 1 of O's 4 kinds (1 Hf and 2 Zr at a mean 2.11 Å in the crystal); a small coupling of Zr is rough; the PAW file's error in its metal's a is large", "HSE06": 29.9, "DD-PBE0": 30.1, "r²SCAN": 26.9, "PBEsol": 29.0}, {"member": "Ga_Hf, S = 1/2", "note": "a small coupling of Zr is rough; never the lowest charge", "HSE06": -12.6, "DD-PBE0": -12.2, "r²SCAN": -13.0, "PBEsol": -11.4}, {"member": "H_i, S = 1/2", "note": "a small coupling of Zr is rough; the PAW file's error in its metal's a is large; never the lowest charge", "HSE06": -7.65, "DD-PBE0": -7.52, "r²SCAN": -11.7, "PBEsol": -6.31}, {"member": "La_Zr, S = 1/2", "note": "a small coupling of Zr is rough; never the lowest charge", "HSE06": -25.4, "DD-PBE0": -24.2, "r²SCAN": -23.8, "PBEsol": -19.1}, {"member": "Sc_Hf, S = 1/2", "note": "a small coupling of Zr is rough; never the lowest charge", "HSE06": -8.69, "DD-PBE0": -8.58, "r²SCAN": -9.33, "PBEsol": -8.44}, {"member": "Ta_Hf, S = 1/2", "note": "a small coupling of Zr is rough; the PAW file's error in its metal's a is large", "HSE06": 1.18, "DD-PBE0": 1.32, "r²SCAN": 1.44, "PBEsol": 2.29}, {"member": "W_Hf, S = 1", "note": "a small coupling of Zr is rough; the PAW file's error in its metal's a is large", "HSE06": 8.12, "DD-PBE0": 8.31, "r²SCAN": 7.93, "PBEsol": 9.0}, {"member": "Y_Hf, S = 1/2", "note": "a small coupling of Zr is rough; never the lowest charge", "HSE06": -8.3, "DD-PBE0": -8.14, "r²SCAN": -8.85, "PBEsol": -8.03}, {"member": "Y_Zr, S = 1/2", "note": "a small coupling of Zr is rough; never the lowest charge", "HSE06": -24.8, "DD-PBE0": -23.6, "r²SCAN": -23.0, "PBEsol": -18.3}], "agreement": {"margin": 1.0, "all methods": {"on_each_member's_sign": {"agree": 11, "disagree": 0}, "on_each_pair's_order": {"agree": 48, "disagree": 2, "too_close_to_tell": 5}}, "DD-PBE0 against HSE06": {"on_each_member's_sign": {"agree": 11, "disagree": 0}, "on_each_pair's_order": {"agree": 49, "disagree": 0, "too_close_to_tell": 6}, "mean_difference": 0.494, "mean_absolute_difference_as_percent_of_the_mean_size": 3.3, "mean_absolute_difference_in_changes_between_members_as_percent_of_their_mean_size": 3.1}, "r²SCAN against HSE06": {"on_each_member's_sign": {"agree": 11, "disagree": 0}, "on_each_pair's_order": {"agree": 48, "disagree": 1, "too_close_to_tell": 6}, "mean_difference": -0.361, "mean_absolute_difference_as_percent_of_the_mean_size": 10.5, "mean_absolute_difference_in_changes_between_members_as_percent_of_their_mean_size": 13.2}, "PBEsol against HSE06": {"on_each_member's_sign": {"agree": 11, "disagree": 0}, "on_each_pair's_order": {"agree": 49, "disagree": 0, "too_close_to_tell": 6}, "mean_difference": 2.19, "mean_absolute_difference_as_percent_of_the_mean_size": 16.5, "mean_absolute_difference_in_changes_between_members_as_percent_of_their_mean_size": 18.3}}}, {"quantity": "the principal hyperfine coupling of ¹⁷O, for the shell and along the axis where it's largest in HSE06, in MHz", "methods_and_checks": ["These are calculated by DFT in VASP, in HSE06, a dielectric-dependent PBE0, r²SCAN and PBEsol, all at HSE06's static structure, with no spin–orbit coupling. Even in the hybrids, a small isotropic part can be off by tens of per cent or more for that reason, as each record's tests on radicals show. Each cell has one k-point. For the same spin density a coupling goes as 1/S. Against measured couplings, HSE06's median error in size was 7% for nuclei other than transition-metal guests' own, which passed our check, and 39% for those, which missed it: d³ and d⁵ ions were too small, and the d⁷ and d⁸ ions of Co, Ni and Cu too large."], "members": [{"member": "Al_Hf, S = 1/2", "note": "a small coupling of Zr is rough; never the lowest charge", "HSE06": -253.0, "DD-PBE0": -243.0, "r²SCAN": -272.0, "PBEsol": -197.0}, {"member": "Al_Zr, S = 1/2", "note": "a small coupling of Zr is rough; never the lowest charge", "HSE06": -226.0, "DD-PBE0": -219.0, "r²SCAN": -238.0, "PBEsol": -180.0}, {"member": "F_O, S = 1/2", "note": "on site 1 of O's 4 kinds (1 Hf and 2 Zr at a mean 2.11 Å in the crystal); a small coupling of Zr is rough; the PAW file's error in its metal's a is large", "HSE06": -17.5, "DD-PBE0": -17.3, "r²SCAN": -23.2, "PBEsol": -13.4}, {"member": "Ga_Hf, S = 1/2", "note": "a small coupling of Zr is rough; never the lowest charge", "HSE06": -250.0, "DD-PBE0": -242.0, "r²SCAN": -263.0, "PBEsol": -199.0}, {"member": "H_i, S = 1/2", "note": "a small coupling of Zr is rough; the PAW file's error in its metal's a is large; never the lowest charge", "HSE06": -97.9, "DD-PBE0": -96.9, "r²SCAN": -101.0, "PBEsol": -84.7}, {"member": "La_Zr, S = 1/2", "note": "a small coupling of Zr is rough; never the lowest charge", "HSE06": -237.0, "DD-PBE0": -227.0, "r²SCAN": -248.0, "PBEsol": -177.0}, {"member": "Sc_Hf, S = 1/2", "note": "a small coupling of Zr is rough; never the lowest charge", "HSE06": -238.0, "DD-PBE0": -230.0, "r²SCAN": -251.0, "PBEsol": -185.0}, {"member": "Ta_Hf, S = 1/2", "note": "a small coupling of Zr is rough; the PAW file's error in its metal's a is large", "HSE06": 9.89, "DD-PBE0": 9.57, "r²SCAN": 5.25, "PBEsol": 8.5}, {"member": "W_Hf, S = 1", "note": "a small coupling of Zr is rough; the PAW file's error in its metal's a is large", "HSE06": 5.94, "DD-PBE0": 5.74, "r²SCAN": 1.49, "PBEsol": 6.05}, {"member": "Y_Hf, S = 1/2", "note": "a small coupling of Zr is rough; never the lowest charge", "HSE06": -236.0, "DD-PBE0": -227.0, "r²SCAN": -247.0, "PBEsol": -178.0}, {"member": "Y_Zr, S = 1/2", "note": "a small coupling of Zr is rough; never the lowest charge", "HSE06": -233.0, "DD-PBE0": -224.0, "r²SCAN": -241.0, "PBEsol": -170.0}], "agreement": {"margin": 1.0, "all methods": {"on_each_member's_sign": {"agree": 11, "disagree": 0}, "on_each_pair's_order": {"agree": 49, "disagree": 4, "too_close_to_tell": 2}}, "DD-PBE0 against HSE06": {"on_each_member's_sign": {"agree": 11, "disagree": 0}, "on_each_pair's_order": {"agree": 52, "disagree": 0, "too_close_to_tell": 3}, "mean_difference": 5.61, "mean_absolute_difference_as_percent_of_the_mean_size": 3.5, "mean_absolute_difference_in_changes_between_members_as_percent_of_their_mean_size": 4.1}, "r²SCAN against HSE06": {"on_each_member's_sign": {"agree": 11, "disagree": 0}, "on_each_pair's_order": {"agree": 53, "disagree": 0, "too_close_to_tell": 2}, "mean_difference": -9.54, "mean_absolute_difference_as_percent_of_the_mean_size": 5.8, "mean_absolute_difference_in_changes_between_members_as_percent_of_their_mean_size": 4.7}, "PBEsol against HSE06": {"on_each_member's_sign": {"agree": 11, "disagree": 0}, "on_each_pair's_order": {"agree": 49, "disagree": 4, "too_close_to_tell": 2}, "mean_difference": 36.6, "mean_absolute_difference_as_percent_of_the_mean_size": 22.5, "mean_absolute_difference_in_changes_between_members_as_percent_of_their_mean_size": 24.8}}}, {"quantity": "the principal hyperfine coupling of ⁹¹Zr, for the shell and along the axis where it's largest in HSE06, in MHz", "methods_and_checks": ["These are calculated by DFT in VASP, in HSE06, a dielectric-dependent PBE0, r²SCAN and PBEsol, all at HSE06's static structure, with no spin–orbit coupling. Even in the hybrids, a small isotropic part can be off by tens of per cent or more for that reason, as each record's tests on radicals show. Each cell has one k-point. For the same spin density a coupling goes as 1/S. Against measured couplings, HSE06's median error in size was 7% for nuclei other than transition-metal guests' own, which passed our check, and 39% for those, which missed it: d³ and d⁵ ions were too small, and the d⁷ and d⁸ ions of Co, Ni and Cu too large."], "members": [{"member": "Al_Hf, S = 1/2", "note": "a small coupling of Zr is rough; never the lowest charge", "HSE06": 6.86, "DD-PBE0": 6.39, "r²SCAN": 6.35, "PBEsol": 5.68}, {"member": "Al_Zr, S = 1/2", "note": "a small coupling of Zr is rough; never the lowest charge", "HSE06": 3.65, "DD-PBE0": 3.03, "r²SCAN": 3.99, "PBEsol": 4.2}, {"member": "F_O, S = 1/2", "note": "on site 1 of O's 4 kinds (1 Hf and 2 Zr at a mean 2.11 Å in the crystal); a small coupling of Zr is rough; the PAW file's error in its metal's a is large", "HSE06": 93.4, "DD-PBE0": 91.0, "r²SCAN": 74.5, "PBEsol": 61.0}, {"member": "Ga_Hf, S = 1/2", "note": "a small coupling of Zr is rough; never the lowest charge", "HSE06": 15.0, "DD-PBE0": 13.9, "r²SCAN": 13.1, "PBEsol": 11.0}, {"member": "H_i, S = 1/2", "note": "a small coupling of Zr is rough; the PAW file's error in its metal's a is large; never the lowest charge", "HSE06": 36.4, "DD-PBE0": 40.5, "r²SCAN": 27.1, "PBEsol": 29.8}, {"member": "La_Zr, S = 1/2", "note": "a small coupling of Zr is rough; never the lowest charge", "HSE06": 5.02, "DD-PBE0": 4.75, "r²SCAN": 4.83, "PBEsol": 4.21}, {"member": "Sc_Hf, S = 1/2", "note": "a small coupling of Zr is rough; never the lowest charge", "HSE06": -30.2, "DD-PBE0": -30.1, "r²SCAN": -29.1, "PBEsol": -28.2}, {"member": "Ta_Hf, S = 1/2", "note": "a small coupling of Zr is rough; the PAW file's error in its metal's a is large", "HSE06": -9.01, "DD-PBE0": -8.91, "r²SCAN": -7.67, "PBEsol": -8.42}, {"member": "W_Hf, S = 1", "note": "a small coupling of Zr is rough; the PAW file's error in its metal's a is large", "HSE06": -6.78, "DD-PBE0": -6.75, "r²SCAN": -5.93, "PBEsol": -7.5}, {"member": "Y_Hf, S = 1/2", "note": "a small coupling of Zr is rough; never the lowest charge", "HSE06": -25.9, "DD-PBE0": -26.1, "r²SCAN": -24.8, "PBEsol": -22.5}, {"member": "Y_Zr, S = 1/2", "note": "a small coupling of Zr is rough; never the lowest charge", "HSE06": 6.41, "DD-PBE0": 5.59, "r²SCAN": 5.64, "PBEsol": 5.16}], "agreement": {"margin": 1.0, "all methods": {"on_each_member's_sign": {"agree": 11, "disagree": 0}, "on_each_pair's_order": {"agree": 50, "disagree": 0, "too_close_to_tell": 5}}, "DD-PBE0 against HSE06": {"on_each_member's_sign": {"agree": 11, "disagree": 0}, "on_each_pair's_order": {"agree": 53, "disagree": 0, "too_close_to_tell": 2}, "mean_difference": -0.141, "mean_absolute_difference_as_percent_of_the_mean_size": 4.3, "mean_absolute_difference_in_changes_between_members_as_percent_of_their_mean_size": 4.3}, "r²SCAN against HSE06": {"on_each_member's_sign": {"agree": 11, "disagree": 0}, "on_each_pair's_order": {"agree": 52, "disagree": 0, "too_close_to_tell": 3}, "mean_difference": -2.44, "mean_absolute_difference_as_percent_of_the_mean_size": 15.2, "mean_absolute_difference_in_changes_between_members_as_percent_of_their_mean_size": 16.1}, "PBEsol against HSE06": {"on_each_member's_sign": {"agree": 11, "disagree": 0}, "on_each_pair's_order": {"agree": 50, "disagree": 0, "too_close_to_tell": 5}, "mean_difference": -3.67, "mean_absolute_difference_as_percent_of_the_mean_size": 22.4, "mean_absolute_difference_in_changes_between_members_as_percent_of_their_mean_size": 23.9}}}]}